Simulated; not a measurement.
{"material": "Pca2₁ ZrO₂(110) on Pm-3m LaAlO₃(110)", "family": "junctions of semiconductors and insulators", "design": {"substrate": "LaAlO3 Pm-3m", "film": "ZrO2 Pca2_1", "fit": 1}, "method": "One abrupt interface between two stoichiometric slabs in vacuum, at 0 K, with the film strained to the substrate. Indices are on the axes of each space group's standard setting. Each crystal was relaxed beforehand in r²SCAN+rVV10 in VASP. The learned potential PET-MAD ranked its faces and endings, and with D3 chose the arrangement, and but for magnetic metals and some other magnets set the film's thinning and inner displacements and each slab's far face, which DFT holds as they are. r²SCAN+rVV10 in our DFT code (PAW, 480 eV, dipole correction) relaxed up to 6 Å on each side of the interface, and the same atoms of each slab alone, for up to three pairs of endings. The values are those of the pair with the highest work of separation less the cost of its two cuts, which is the potential's less what the bare slabs gain in DFT. Band edges are those of the unstrained bulk crystals in HSE06, plus any spin–orbit shift from r²SCAN in VASP, lined up by the atoms' potentials in each slab's middle, and followed to the interface along any field there.", "check_against_measurements": {"summary": "The valence offsets were compared with published measurements on 103 pairs, whatever face was measured, and the conduction offsets on 40, many of them derived from measured gaps. They were 0.91 and 0.93 eV off (root mean square). Half of the valence offsets were within 0.38 eV, but 19 missed by over 1 eV, and the worst by 3.9 eV. Sorted afterwards, those with a face that is said to be made neutral by a partly filled plane, or with a warning of a field, did no better than predicting no change, and those with a gap of over 6 eV were about 1.2 eV off. The work and the dipole are unchecked. About a fifth of the library was added after this comparison: most of its magnets, ordered alloys and semimetals, every crystal of over 24 atoms, and those with Pr, Nd or a noble gas.", "properties": {"valence offset": {"bar": "missed, with a mean error in a change of 0.92 eV, against a bar of 0.35 and 1.76 for predicting no change", "least_change_taken_as_resolved": "0.95 eV"}, "conduction offset": {"bar": "missed, with a mean error in a change of 0.70 eV, against a bar of 0.35 and 1.42 for predicting no change", "least_change_taken_as_resolved": "0.95 eV"}}}, "warnings": ["Nothing tests how far the two crystals would react in time, or whether this interface could be grown. Other faces, endings or oxygen contents can give very different values."], "caution": "Some of these results are doubtful; see the notes after them.", "substrate": {"formula": "LaAlO3", "space_group": "Pm-3m", "lattice_lengths_A": [3.775, 3.775, 3.775], "face": "(110)", "cells_in_the_ending": 1, "outer_planes_before_relaxing": "O, LaAlO at 1.3 Å, O₂ at 2.7 Å (the cut goes through a plane of O₂, and leaves it partly filled, with O)", "on_the_relaxed_bare_face": "each element's outermost atom lies at a depth of 0.0 Å for O, 0.9 Å for La and 1.1 Å for Al", "hse06_gap_eV": 4.87, "r2scan_rvv10_gap_without_spin_orbit_coupling_eV": 4.0, "spin_orbit_coupling_included": true, "bare_ionisation_energy_eV": 7.39, "bare_electron_affinity_eV": 2.52}, "film": {"formula": "ZrO2", "space_group": "Pca2_1", "lattice_lengths_A": [5.272, 5.064, 5.085], "face": "(110)", "cells_in_the_ending": 1, "outer_planes_before_relaxing": "ZrO₃, Zr at 0.4 Å, O at 0.9 Å, O at 1.3 Å", "on_the_relaxed_bare_face": "each element's outermost atom lies at a depth of 0.0 Å for O and 0.5 Å for Zr", "note": "The lattice lengths are the unstrained crystal's, and the bare levels the strained film's.", "hse06_gap_eV": 5.5, "r2scan_rvv10_gap_without_spin_orbit_coupling_eV": 4.39, "spin_orbit_coupling_included": true, "bare_ionisation_energy_eV": 7.13, "bare_electron_affinity_eV": 1.63}, "fit": "1 cell of ZrO₂(110) on 2 of LaAlO₃(110), with [001] along [1-10], in 40.3 Å² and 130 atoms; the film is strained by +5.0% and +3.3% in the plane and −2.3% along its normal", "values": {"valence_offset_eV": -0.3, "conduction_offset_eV": 0.33, "work_of_separation_J_per_m2": 2.27, "shortest_distance_across_A": 2.03, "interface_dipole_eV": -0.56, "alignment": "straddling (type I), with the lower conduction edge in LaAlO₃ and the higher valence edge in LaAlO₃"}, "standard_errors": {}, "definitions": {"valence_offset_eV": "The film's valence edge less the substrate's.", "conduction_offset_eV": "The film's conduction edge less the substrate's.", "work_of_separation_J_per_m2": "The energy to part the interface into two relaxed slabs, with the film still strained.", "shortest_distance_across_A": "The shortest distance between an atom of the substrate and one of the film.", "interface_dipole_eV": "How far joining raises the film's levels against the substrate's, from where a common vacuum level puts them."}, "search": ["the learned potential PET-MAD, with D3's dispersion, relaxed 32 placings of 2 pairs of endings, and has a work of separation of 2.43 J/m² for this one", "LaAlO₃ ends, before relaxing and in one cell of its face, in O, LaAlO at 1.3 Å, O₂ at 2.7 Å (the cut goes through a plane of O₂, and leaves it partly filled, with O)", "ZrO₂ ends, before relaxing and in one cell of its face, in ZrO₃, Zr at 0.4 Å, O at 0.9 Å, O at 1.3 Å"], "other_endings": ["in the same DFT with ZrO₂ ending in O, Zr₂O at 0.6 Å, O₂ at 0.9 Å, ZrO₃ at 2.4 Å, which ranks 0.40 J/m² behind: valence offset +0.32 eV, conduction offset +0.95 eV, dipole +0.64 eV and work of separation 1.99 J/m², with a bare ionisation energy of 7.72 eV for ZrO₂ and Zr–O nearest across (its joined cell's furthest atom, of Zr, moved 0.66 Å)"], "bonding": "shortest distance across 2.03 Å (Zr–O, the film's atom first); contacts within 1.17 times their covalent radii and 0.7 Å of both atoms' shortest: Zr–O 5.0 per nm² at 2.03–2.04 Å, O–La 7.4 per nm² at 2.53–2.67 Å", "structure": {"cell_A": [[0.0, 5.338, 0.0], [-7.55, 0.0, 0.0], [0.0, 0.0, 50.4]], "symbols": "O La Al O O O La Al O O O La Al O O O La Al O O O La Al O O O La Al O O O La Al O O O La Al O O O La Al O O O La Al O O O La Al O O O La Al O O O La Al O O O La Al O O O O O Zr Zr O O Zr Zr O O O O O O Zr Zr O O Zr Zr O O O O O O Zr Zr O O Zr Zr O O O O O O Zr Zr O O Zr Zr O O O O O O Zr Zr O O Zr Zr O O O", "substrate_atoms": 70, "positions_from_the_learned_potential_A": [[-1.89, 4.32, 7.19], [-3.77, 5.28, 8.15], [-1.89, 2.82, 8.26], [-3.77, 2.53, 8.09], [-1.89, 1.28, 9.4], [-1.89, 3.9, 9.71], [-3.78, 2.65, 10.9], [-1.89, 0.0, 10.87], [-3.77, 0.02, 10.87], [-1.89, 4.06, 12.28], [-1.89, 1.38, 12.17], [-3.77, 0.0, 13.55], [-1.89, 2.67, 13.55], [-3.77, 2.67, 13.55], [-1.89, 1.33, 14.88], [-1.89, 4.0, 14.88], [-3.77, 2.67, 16.22], [-1.89, 0.0, 16.22], [-3.77, 0.0, 16.22], [-1.89, 4.0, 17.55], [-1.89, 1.33, 17.55], [-3.77, 0.0, 18.89], [-1.89, 2.67, 18.89], [-3.77, 2.67, 18.89], [-1.86, 1.4, 20.31], [-1.93, 4.08, 20.12], [-3.77, 2.67, 21.45], [-1.87, 5.31, 21.6], [-3.77, 0.1, 21.57], [-1.97, 3.78, 22.64], [-1.82, 1.06, 23.22], [-3.79, 5.3, 24.33], [-1.86, 2.71, 24.05], [-3.78, 2.48, 24.2], [-1.89, 4.07, 25.26], [-5.66, 4.32, 7.19], [-7.55, 5.28, 8.15], [-5.66, 2.82, 8.26], [-7.55, 2.53, 8.09], [-5.66, 1.28, 9.4], [-5.66, 3.9, 9.71], [-0.0, 2.65, 10.9], [-5.66, 0.0, 10.87], [-7.55, 0.02, 10.87], [-5.66, 4.06, 12.28], [-5.66, 1.38, 12.17], [0.0, 0.0, 13.55], [-5.66, 2.67, 13.55], [0.0, 2.67, 13.55], [-5.66, 1.33, 14.88], [-5.66, 4.0, 14.88], [0.0, 2.67, 16.22], [-5.66, 0.0, 16.22], [0.0, 0.0, 16.22], [-5.66, 4.0, 17.55], [-5.66, 1.33, 17.55], [0.0, 0.0, 18.89], [-5.66, 2.67, 18.89], [0.0, 2.67, 18.89], [-5.68, 1.4, 20.3], [-5.62, 4.09, 20.12], [-0.01, 2.68, 21.52], [-5.68, 5.32, 21.59], [-0.0, 5.28, 21.47], [-5.57, 3.81, 22.63], [-5.73, 1.09, 23.19], [-0.07, 0.2, 24.91], [-5.68, 2.73, 24.0], [-7.54, 2.61, 24.12], [-5.71, 4.04, 25.28], [-1.28, 2.21, 43.19], [-4.33, 4.66, 43.21], [-1.45, 5.06, 42.9], [-7.26, 1.03, 42.7], [-3.17, 0.86, 42.7], [-5.31, 1.9, 42.69], [-6.8, 4.49, 41.88], [-1.34, 3.63, 41.46], [-4.95, 3.66, 41.54], [-3.07, 2.36, 41.21], [-0.07, 1.88, 40.98], [-3.23, 5.04, 40.99], [-5.23, 2.37, 39.69], [-0.79, 4.48, 39.67], [-5.45, 5.07, 39.42], [-3.54, 1.06, 39.35], [-7.13, 0.97, 39.19], [-1.69, 1.82, 38.83], [-3.22, 4.48, 38.3], [-5.27, 3.67, 37.86], [-1.39, 3.71, 37.74], [-6.99, 2.37, 37.65], [-4.1, 1.83, 37.48], [-7.21, 5.03, 37.46], [-1.63, 2.35, 36.1], [-4.74, 4.5, 36.08], [-1.85, 5.03, 35.91], [-7.45, 1.04, 35.82], [-3.56, 1.0, 35.7], [-5.62, 1.81, 35.26], [-7.15, 4.48, 34.73], [-1.65, 3.67, 34.29], [-5.32, 3.71, 34.18], [-3.37, 2.37, 34.08], [-0.48, 1.83, 33.91], [-3.59, 5.03, 33.89], [-5.56, 2.35, 32.53], [-1.11, 4.5, 32.51], [-5.77, 5.03, 32.34], [-3.83, 1.04, 32.25], [-7.49, 1.0, 32.13], [-2.0, 1.81, 31.7], [-3.53, 4.51, 31.16], [-5.61, 3.65, 30.78], [-1.69, 3.7, 30.64], [-7.29, 2.38, 30.55], [-4.42, 1.87, 30.31], [-7.55, 5.03, 30.29], [-1.88, 2.3, 28.99], [-5.18, 4.61, 29.01], [-2.15, 4.95, 28.83], [-0.3, 0.95, 28.55], [-3.83, 0.92, 28.59], [-6.08, 1.78, 27.98], [-7.52, 4.51, 27.33], [-2.07, 3.55, 27.23], [-5.51, 3.65, 27.26], [-3.79, 2.42, 27.21], [-1.08, 1.65, 26.64], [-3.84, 4.98, 26.85]], "relaxed_positions_A": [[-1.89, 4.32, 7.19], [-3.77, 5.28, 8.15], [-1.89, 2.82, 8.26], [-3.77, 2.53, 8.09], [-1.89, 1.28, 9.4], [-1.89, 3.9, 9.71], [-3.78, 2.65, 10.9], [-1.89, 0.0, 10.87], [-3.77, 0.02, 10.87], [-1.89, 4.06, 12.28], [-1.89, 1.38, 12.17], [-3.77, 0.0, 13.55], [-1.89, 2.67, 13.55], [-3.77, 2.67, 13.55], [-1.89, 1.33, 14.88], [-1.89, 4.0, 14.88], [-3.77, 2.67, 16.22], [-1.89, 0.0, 16.22], [-3.77, 0.0, 16.22], [-1.89, 4.0, 17.55], [-1.89, 1.33, 17.55], [-3.77, 0.0, 18.89], [-1.89, 2.67, 18.89], [-3.77, 2.67, 18.89], [-1.86, 1.4, 20.32], [-1.93, 4.08, 20.14], [-3.77, 2.66, 21.46], [-1.87, 5.31, 21.61], [-3.77, 0.1, 21.6], [-1.98, 3.8, 22.68], [-1.82, 1.07, 23.23], [-3.79, 5.3, 24.31], [-1.87, 2.72, 24.08], [-3.79, 2.47, 24.22], [-1.89, 4.07, 25.29], [-5.66, 4.32, 7.19], [-7.55, 5.28, 8.15], [-5.66, 2.82, 8.26], [-7.55, 2.53, 8.09], [-5.66, 1.28, 9.4], [-5.66, 3.9, 9.71], [-0.0, 2.65, 10.9], [-5.66, 0.0, 10.87], [-7.55, 0.02, 10.87], [-5.66, 4.06, 12.28], [-5.66, 1.38, 12.17], [0.0, 0.0, 13.55], [-5.66, 2.67, 13.55], [0.0, 2.67, 13.55], [-5.66, 1.33, 14.88], [-5.66, 4.0, 14.88], [0.0, 2.67, 16.22], [-5.66, 0.0, 16.22], [0.0, 0.0, 16.22], [-5.66, 4.0, 17.55], [-5.66, 1.33, 17.55], [0.0, 0.0, 18.89], [-5.66, 2.67, 18.89], [0.0, 2.67, 18.89], [-5.69, 1.41, 20.32], [-5.62, 4.08, 20.14], [-0.01, 2.68, 21.53], [-5.69, 5.32, 21.6], [-0.0, 5.28, 21.51], [-5.56, 3.82, 22.66], [-5.74, 1.08, 23.21], [-0.07, 0.18, 24.88], [-5.68, 2.74, 24.03], [-7.54, 2.62, 24.14], [-5.71, 4.04, 25.29], [-1.28, 2.22, 43.22], [-4.32, 4.67, 43.24], [-1.44, 5.08, 42.93], [-7.25, 1.04, 42.73], [-3.16, 0.87, 42.72], [-5.31, 1.91, 42.71], [-6.79, 4.5, 41.91], [-1.33, 3.64, 41.49], [-4.95, 3.67, 41.57], [-3.07, 2.37, 41.23], [-0.06, 1.89, 41.0], [-3.22, 5.05, 41.02], [-5.22, 2.39, 39.72], [-0.78, 4.5, 39.69], [-5.44, 5.09, 39.45], [-3.53, 1.08, 39.37], [-7.12, 0.98, 39.22], [-1.68, 1.83, 38.85], [-3.21, 4.49, 38.32], [-5.27, 3.68, 37.88], [-1.39, 3.72, 37.77], [-6.99, 2.38, 37.67], [-4.09, 1.84, 37.51], [-7.21, 5.05, 37.48], [-1.62, 2.37, 36.13], [-4.73, 4.51, 36.1], [-1.84, 5.04, 35.93], [-7.44, 1.05, 35.84], [-3.56, 1.02, 35.72], [-5.61, 1.82, 35.29], [-7.14, 4.49, 34.76], [-1.64, 3.68, 34.31], [-5.31, 3.72, 34.2], [-3.36, 2.38, 34.11], [-0.47, 1.84, 33.94], [-3.58, 5.05, 33.92], [-5.55, 2.37, 32.56], [-1.11, 4.51, 32.54], [-5.77, 5.04, 32.37], [-3.82, 1.05, 32.28], [-7.48, 1.02, 32.16], [-1.99, 1.82, 31.72], [-3.52, 4.52, 31.19], [-5.6, 3.66, 30.8], [-1.68, 3.71, 30.65], [-7.28, 2.41, 30.59], [-4.42, 1.88, 30.34], [-7.55, 5.06, 30.32], [-1.86, 2.31, 29.02], [-5.18, 4.63, 29.04], [-2.15, 4.97, 28.86], [-0.29, 0.96, 28.56], [-3.82, 0.93, 28.6], [-6.07, 1.8, 27.99], [-7.51, 4.53, 27.35], [-2.05, 3.56, 27.25], [-5.51, 3.67, 27.28], [-3.78, 2.45, 27.25], [-1.08, 1.66, 26.66], [-3.84, 5.01, 26.87]], "largest_force_eV_per_A": 0.05}, "notes_on_the_results": {"warnings": ["LaAlO₃'s bare levels, and so the dipole, are those of its partly filled plane, and may be far from a real surface's. So may the line-up, where the crystals hardly bond.", "In the slab of ZrO₂, the elements' potentials have shifted from the bulk's by amounts that differ by 0.27 eV, and their mean places its edges."]}, "run_times": ["structure search with the learned potential PET-MAD and D3 (130 atoms): 381 s on 16 vCPUs (AMD EPYC).", "r²SCAN+rVV10 potentials and edges of a bulk crystal in our DFT code, 2 runs (5 to 12 atoms): 4 to 8 s each on 16 vCPUs (AMD EPYC, Intel Xeon).", "HSE06 band edges of a bulk crystal in our DFT code, 2 runs (5 to 12 atoms): 5 to 8 s each on 16 vCPUs (AMD EPYC).", "r²SCAN+rVV10 relaxation of a slab in our DFT code, 5 runs (60 to 130 atoms): 54 to 337 s each on 16 vCPUs (AMD EPYC, Intel Xeon).", "r²SCAN+rVV10 single point of a slab in our DFT code, 5 runs (60 to 130 atoms): 31 to 118 s each on 16 vCPUs (AMD EPYC, Intel Xeon)."]}